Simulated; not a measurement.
{"formula": "Hf2NbGe", "space_group": "P4/mmm", "property": "Bader charges", "method": {"name": "r²SCAN, with Bader's analysis of the density", "program": "our DFT code", "known_error": "In our tests on over 100 crystals, our DFT code's and VASP's mean charges of an element differed by 0.01 e in the median, and by about 0.3 e at most, in perchlorates, where our DFT code's match a calculation with all the electrons."}, "notes": ["A Bader charge is not an oxidation state: in a salt it's usually smaller, and in an alloy it also counts how the atoms share the space.", "Our own script averages the atoms' charges, and gives any maximum of the density on a bond between two like atoms of a non-metal or metalloid to those atoms.", "Electrons between the atoms, as in an electride, count as an atom's unless the density has a maximum there.", "The values leave out spin–orbit coupling."], "structure": {"cell": {"a": 3.511, "c": 6.138}, "sites": [["Hf", "2g", 0, 0, 0.2569], ["Nb", "1c", 0.5, 0.5, 0], ["Ge", "1d", 0.5, 0.5, 0.5]], "relaxed_in": "r²SCAN", "starting_structure": "a guess, made by putting other elements into a known structure and scaling its cell"}, "values": {"mean_charges_e": {"Hf": 0.93, "Nb": -0.41, "Ge": -1.44}, "mean_basin_volumes_Å3": {"Hf": 16.4, "Nb": 20.8, "Ge": 22.2}}, "ground_state": {"method": "r²SCAN", "program": "our DFT code", "energy_above_hull_meV_per_atom": 174, "magnetic_order": "none"}, "run_times": {"this_property": ["Our DFT code, r²SCAN single point with Bader charges (4 atoms, 2,744 k-points): 24 s on 4 vCPUs (AMD EPYC)."]}}